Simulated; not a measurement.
{"formula": "LiMg4Fe2H13", "space_group": "P6_3/mmc", "property": "Bader charges", "method": {"name": "r²SCAN, with Bader's analysis of the density", "program": "our DFT code", "known_error": "In our tests on over 100 crystals, our DFT code's and VASP's mean charges of an element differed by 0.01 e in the median, and by about 0.3 e at most, in perchlorates, where our DFT code's match a calculation with all the electrons."}, "notes": ["Sites are numbered by element in the order of the structure's list, and are given only where an element's atoms differ by 0.05 e or more.", "A Bader charge is not an oxidation state: in a salt it's usually smaller, and in an alloy it also counts how the atoms share the space.", "Our own script averages the atoms' charges, and gives any maximum of the density on a bond between two like atoms of a non-metal or metalloid to those atoms.", "The remaining notes are on the crystal's structure and ground state.", "The gap in r²SCAN is typically 20 to 30% too narrow, by our tests."], "structure": {"cell": {"a": 4.495, "c": 17.823}, "sites": [["Li", "2c", "1/3", "2/3", 0.25], ["Mg", "4e", 0, 0, 0.1471], ["Mg", "4f", "1/3", "2/3", 0.5525], ["Fe", "4f", "1/3", "2/3", 0.1032], ["H", "2b", 0, 0, 0.25], ["H", "12k", 0.1716, 0.3432, 0.0527], ["H", "12k", 0.4933, 0.9866, 0.1556]], "relaxed_in": "r²SCAN", "starting_structure": "a guess, made by putting other elements into another crystal's structure, and relaxing or resizing it with learned potentials"}, "values": {"mean_charges_e": {"Li": 0.9, "Mg": 1.69, "Fe": 0.06, "H": -0.6}, "charges_of_unlike_sites_e": {"H1": -0.84, "H2": -0.59, "H3": -0.56}, "mean_basin_volumes_Å3": {"Li": 3.8, "Mg": 5.4, "Fe": 11.6, "H": 8.2}}, "ground_state": {"method": "r²SCAN", "program": "our DFT code", "energy_above_hull_meV_per_atom": 4, "magnetic_order": "none"}, "run_times": {"this_property": ["Our DFT code, r²SCAN single point with Bader charges (40 atoms, 243 k-points): 8 s on 16 vCPUs (AMD EPYC)."]}}